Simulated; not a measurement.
{"formula": "Sr3Ga2S6", "space_group": "C2/c", "property": "band gap", "method": {"name": "HSE06, without phonons or spin–orbit coupling, but for the values that name the coupling", "program": "dft", "known_error": "In our tests on 150 semiconductors to which it gave 1 to 4 eV, HSE06 missed the measured gap by 0.3 eV on average, and was up to about 1 eV too narrow in ionic ones."}, "structure": {"cell": {"a": 8.843, "b": 13.969, "c": 8.815, "beta": 90.31}, "sites": [["Sr", "4e", 0, 0.032, 0.25], ["Sr", "8f", 0.0962, 0.3643, 0.0042], ["Ga", "8f", 0.1819, 0.1615, 0.569], ["S", "8f", 0.0665, 0.139, 0.9672], ["S", "8f", 0.1768, 0.4529, 0.3257], ["S", "8f", 0.2093, 0.3118, 0.6691]], "relaxed_in": "r²SCAN", "starting_structure": "a guess, made by putting other elements into another crystal's structure, and relaxing or resizing it with learned potentials"}, "values": {"band_gap_eV": 3.99, "gap_type": "direct", "valence_top_at": "Γ", "conduction_bottom_at": "Γ", "least_direct_gap_eV": 3.99, "band_gap_with_spin_orbit_eV": 3.99}, "ground_state": {"method": "r²SCAN", "program": "dft", "energy_above_hull_meV_per_atom": 52, "band_gap_eV": 3.33, "magnetic_order": "none"}, "notes_on_the_results": {"notes": ["Spin–orbit coupling doesn't change the gap in r²SCAN on this structure, and so is taken not to change HSE06's."]}, "run_times": {"this_property": ["HSE06 single point with band energies (22 atoms, 12 k-points, bands at 3 k-points): 25 s on 16 vCPUs (AMD EPYC).", "r²SCAN+SOC single point with band energies (22 atoms, 16 k-points, with a search for the band edges over many further k-points): 37 s on 16 vCPUs (AMD EPYC).", "Together these used 17 vCPU-minutes.", "Of these, the runs added for a study of the band edges with spin–orbit coupling (methods run: r²SCAN+SOC) used 9.9 vCPU-minutes.", "A calculation may also rest on runs that weren't added for it."]}}